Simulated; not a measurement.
{"formula": "RaZnO2", "space_group": "P3_121", "property": "effective masses", "method": {"name": "r²SCAN without spin–orbit coupling or phonons, as the bare bands' conductivity masses, averaged over each edge's carriers at 300 K", "program": "The DFT code and BoltzTraP2 26.3.1"}, "notes": ["A carrier's mass is the harmonic mean over directions.", "The distance to the next band is the least at one k-point, among the states within 0.1 eV of the edge.", "Spin–orbit coupling on its heavy atoms can change the masses markedly.", "Coordinates of k are in the reciprocal axes of the conventional cell.", "The remaining notes are on the crystal's structure and ground state.", "Nearly all the compounds of Ra from which the hull is built are copies of like elements' compounds, so a missing competing phase is likelier than usual.", "The gap of an oxide of Zn, Cd, In or tetravalent Sn in r²SCAN is often half the real one."], "caution": "Some of these results are doubtful; see the notes after them.", "structure": {"cell": {"a": 5.984, "c": 6.864}, "sites": [["Ra", "3a", 0.3461, 0, "1/3"], ["Zn", "3b", 0.4202, 0, "5/6"], ["O", "6c", 0.1409, 0.7108, 0.9649]], "relaxed_in": "r²SCAN", "starting_structure": "a guess, made by putting other elements into another crystal's structure, with its cell estimated from like compounds, by learned potentials and a fit to DFT's volumes"}, "values": {"electron_mass_mₑ": 0.31, "electron_masses_by_direction_mₑ": {"in the ab plane": 0.32, "along c": 0.31}, "electron_density_of_states_mass_mₑ": 0.31, "effective_density_of_conduction_states_at_300_K_per_cm3": 4.3e+18, "conduction_bottom_at": "Γ", "distance_to_the_next_conduction_band_eV": 1.87, "hole_mass_mₑ": 3.3, "hole_masses_by_direction_mₑ": {"in the ab plane": 3.0, "along c": 3.9}, "hole_density_of_states_mass_mₑ": 4.0, "effective_density_of_valence_states_at_300_K_per_cm3": 2e+20, "valence_top_at": "near k = (0.01, 0, 0.15)", "distance_to_the_next_valence_band_eV": 0.0}, "ground_state": {"method": "r²SCAN", "program": "dft", "energy_above_hull_meV_per_atom": 0, "magnetic_order": "none"}, "notes_on_the_results": {"on_the_method": {"known_error": "We have no test on bands as narrow as its holes', whose masses depend strongly on the functional, and whose real carriers often hop as small polarons, while in our tests the electrons' masses of 12 semiconductors were 8% off HSE06's."}}, "run_times": {"this_property": ["r²SCAN single point with band energies, 3 runs (12 atoms, 4×4×4 k-mesh): from 17 s (bands at 1 k-point) to 56 s (bands at 38 k-points) on 4 vCPUs (Intel Xeon), summing to 1.8 min.", "r²SCAN single point with band energies, 4 runs (12 atoms, 4×4×4 k-mesh): from 12 s (bands at 135 k-points) to 62 s (bands at 320 k-points) on 16 vCPUs, summing to 2.7 min.", "BoltzTraP2, band interpolation and Boltzmann transport (12 atoms, 5 bands, 404 irreducible k-points): 12 s on 4 vCPUs (Intel Xeon).", "Together these used 52 vCPU-minutes."]}}